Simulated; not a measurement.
{"reaction": "GeH3CH2CH3 + Zn(C2H5)2 → GeH2(CH2CH3)2 + ZnH(C2H5)", "what": "Exchange of ligands in the gas: H on Ge changes places with C2H5 on the Zn of Zn(C2H5)2.", "about": "One reaction of two uncharged molecules in the gas. The first is a precursor for atomic layer or chemical vapour deposition, a fragment of one or the product of its earlier exchanges, and the other a co-reactant, etchant, by-product or radical that it may meet. Such reactions run where doses overlap, and are only analogues of those on a surface. The reaction was listed by rule, so the same pair may react faster in another way, and its molecules may never have been made. Each is taken as a monomer, though some, such as BH3 and many of Al's, dimerise. Formulas show which atoms are joined, and no multiple bonds.", "method": {"program": "PySCF 2.15.1, in Gaussian basis sets with density fitting. Elements beyond Kr have scalar-relativistic core potentials, and lighter ones no relativity.", "search": "The learned potential OrbMol-v2 searched each molecule's shapes, conformers and spins. It sought the path from random guesses with the bonds half made, and by drawing the free molecules together, and followed each saddle down on both sides. Isomers of one complex are taken to interconvert freely.", "structures": "The lowest few forms of each molecule and the lowest path's saddles were relaxed in ωB97X-D3(BJ), in def2-TZVP with def2-SVP on C and H. So were that path's intermediates, and the reactants' complex and the deepest one where the potential binds them by over 34 kJ/mol, in one whole spin. That functional also gave the harmonic vibrations (by finite differences), the dipoles, the Mayer bond orders and the Hirshfeld charges, whose free atoms are spherical, spin-restricted Hartree–Fock ones.", "energies": "Single points on those structures in def2-TZVPD, with no counterpoise correction. ωB97M-V is the main method, and each molecule has the spin that is lowest in it. Open shells are unrestricted, and so is a singlet saddle, pair's complex or molecule with a partly filled d shell, where ωB97X-D3(BJ) finds that lower. Those states were tested for stability only in that functional, from which the others start. The d⁰ molecules of Cr, Ru and Os were tested too, unless a doubt says otherwise, but are taken as open shells only where all four functionals prefer that by 8 kJ/mol or more, since exact exchange favours it. Other singlet molecules are restricted and untested. r²SCAN has no exact exchange, and usually puts barriers too low. Spin–orbit coupling is left out, but for the levels of free O, OH and halogen atoms, which are from separate first-order PBE0 runs in our DFT code.", "CCSD(T)": "On restricted Hartree–Fock orbitals with a frozen core, in def2-TZVPP, plus MP2's change on going to def2-QZVPP. It isn't extrapolated to a complete basis. Transition metals' outer s and p shells, and the d shells of Ga to Br and In to I, are correlated in these valence bases with no counterpoise correction, which overbinds their saddles and complexes (by up to 26 kJ/mol, or 39%, in a few tests in MP2).", "thermal_terms": "Ideal gases at 1 bar, of rigid rotors with unscaled harmonic vibrations, each in one conformer. The entropy of modes under about 100 cm⁻¹ is damped by Grimme's formula. All the methods share these terms.", "rates": "Transition-state theory from the free reactants over each saddle, with Eckart's tunnelling. That is in series with their meeting, as hard spheres 5 Å across, and with the products' parting, by detailed balance with such a meeting (or for a single product, with its falling apart at kT/h). They're forward rates, in the limit of high pressure, with any complex in a steady state. An error of 10 kJ/mol changes one eightfold at 300 °C. The shared entropies' error can be tenfold too, and isn't in the spread."}, "known_errors": ["Against measurements on small molecules, ωB97M-V missed three of our five marks. Its reaction enthalpies are off by 7 kJ/mol on average (8%) in 27 cases with no transition metal, which passed, and by 20 (24%) in 14 with one, which missed. Its 16 rates of abstraction are off threefold on average, which passed. Its 12 other rates are off twentyfold, and their changes between like cases by 106%, which missed. The worst are its only two of transition metals: Ti(NMe2)4 with NH3 is ten million times too slow, for no known reason, and Fe(CO)4 with H2, which changes spin, 20,000 times too fast. Its 20 activation energies are off by 7 kJ/mol (42%), which missed. In that order CCSD(T), which lacks that Ti case, is off by 6%, 16%, elevenfold, eightfold and 21%. Four more cases have no calculated rate. Nearly all the rates are of silanes and germanes, and none is of Mo, W, Ru, Rh or Ir, nor of an exchange between centres, a silylation, an addition to an oxo or a transfer of O.", "In 47 random cases with a rate, most of them small, a separate search from other random starts gave one over ten times higher in 1 (2%), by 300,000 times, and over ten times lower in 2.", "DFT refines only the potential's lowest saddle for a stage, unless that fails. "], "molecules": {"GeH3CH2CH3": {"spin": "singlet", "reacting_bonds": ["Ge–H 1.54 Å, order 0.96"], "charges_e": ["Ge +0.27"], "dipole_D": 0.81, "symmetry_number": 1}, "Zn(C2H5)2": {"spin": "singlet", "reacting_bonds": ["Zn–C 1.96 Å, order 0.97"], "charges_e": ["Zn +0.48"], "dipole_D": 0.13, "symmetry_number": 2}, "GeH2(CH2CH3)2": {"spin": "singlet", "reacting_bonds": ["Ge–C 1.96 Å, order 1.02"], "charges_e": ["Ge +0.31"], "dipole_D": 0.77, "symmetry_number": 2}, "ZnH(C2H5)": {"spin": "singlet", "reacting_bonds": ["Zn–H 1.54 Å, order 0.94"], "charges_e": ["Zn +0.41"], "dipole_D": 0.54, "symmetry_number": 1}}, "reaction_enthalpy_at_298_K_kJ_mol": {"ωB97M-V": -15.4, "PW6B95-D3(BJ)": -11.8, "PBE0-D3(BJ)": -12.7, "r²SCAN-D4": -11.3, "CCSD(T)": -7.6, "range": "7.8 kJ/mol, 66% of their mean size", "signs": "agree"}, "of_which_zero_point_kJ_mol": 0.1, "reaction_entropy_at_298_K_J_mol_K": -16.2, "ωB97M-V_reaction_free_energy_at_1_bar_kJ_mol": {"100 °C": -9.6, "200 °C": -8.5, "300 °C": -7.5, "400 °C": -6.5}, "paths": [{"whole_spin": "singlet", "tries": 208, "path": "The lowest found. A lower one may exist.", "stages": [{"saddle_between": "the reactants' complex and the products' complex, by descents on the potential, whose saddle is like this one", "imaginary_mode_cm-1": "254i", "enthalpy_over_the_free_reactants_at_298_K_kJ_mol": {"ωB97M-V": 136.6, "PW6B95-D3(BJ)": 130.8, "PBE0-D3(BJ)": 125.5, "r²SCAN-D4": 120.6, "range": "16.0 kJ/mol, 12% of their mean size", "signs": "agree"}, "of_which_zero_point_kJ_mol": 1.9, "entropy_at_298_K_J_mol_K": -191.8, "parting": ["Ge–H 1.89 Å, order 0.28", "Zn–C 2.13 Å, order 0.56"], "forming": ["Ge–C 2.42 Å, order 0.43", "Zn–H 1.65 Å, order 0.61"], "other_bonds_between_the_two": ["Ge–Zn 2.57 Å, order 0.32"], "charge_on_the_first_reactants_atoms_e": -0.04, "structure_Å": "C 0.00 0.00 0.00; H -0.32 0.60 -0.87; H -0.73 0.17 0.81; H 0.97 0.41 0.34; C 0.12 -1.48 -0.36; H -0.83 -1.88 -0.74; H 0.38 -2.08 0.53; Ge 1.44 -1.90 -1.76; H 1.30 -0.95 -2.96; H 1.00 -3.35 -2.13; H 2.50 -0.70 -0.75; Zn 3.84 -1.65 -0.88; C 5.59 -1.76 0.03; H 5.47 -2.39 0.92; H 5.87 -0.76 0.41; C 6.71 -2.32 -0.86; H 6.46 -3.32 -1.25; H 6.89 -1.68 -1.74; H 7.67 -2.40 -0.33; C 3.49 -2.93 -2.54; H 4.48 -2.53 -2.85; H 2.89 -2.85 -3.46; C 3.63 -4.39 -2.12; H 4.33 -4.51 -1.28; H 4.00 -5.03 -2.94; H 2.66 -4.81 -1.81"}]}], "rates": {"°C": [100, 200, 300, 400], "log10_rate_constant_cm3_per_molecule_and_s": {"ωB97M-V": [-35.6, -31.5, -28.7, -26.8], "PW6B95-D3(BJ)": [-34.8, -30.8, -28.2, -26.3], "PBE0-D3(BJ)": [-34.0, -30.2, -27.7, -25.9], "r²SCAN-D4": [-33.4, -29.7, -27.3, -25.5], "range": [2.2, 1.8, 1.4, 1.3]}, "ωB97M-V_log10_chance_per_collision": [-26.1, -22.0, -19.3, -17.4], "ωB97M-V_limited_at_300_°C_by": "a saddle", "ωB97M-V_tunnelling_factor_at_the_highest_saddle": [1.0, 1.0, 1.0, 1.0]}, "run_times": ["search over shapes, conformers and spins, with the learned potential OrbMol-v2, 4 runs (9 to 17 atoms): 17 to 42 s each on 4 vCPUs (AMD EPYC).", "ωB97X-D3(BJ) relaxations and vibrations, and single points in four functionals, in PySCF, 2 runs (9 to 11 atoms): 127 to 197 s each on 4 vCPUs (AMD EPYC).", "ωB97X-D3(BJ) relaxations and vibrations, and single points in four functionals, in PySCF, 2 runs (15 to 17 atoms): 303 to 401 s each on 8 vCPUs (AMD EPYC).", "search for a reaction's path, with the learned potential OrbMol-v2, 2 runs (26 atoms): 1,025 to 1,707 s each on 16 vCPUs (AMD EPYC).", "ωB97X-D3(BJ) saddle search and vibrations, and single points in four functionals, in PySCF (26 atoms): 3,014 s on 8 vCPUs (AMD EPYC).", "CCSD(T) in a triple-zeta basis, and MP2 in that and a quadruple-zeta one, in PySCF, 2 runs (9 to 11 atoms): 237 to 245 s each on 8 vCPUs (AMD EPYC, Intel Xeon).", "CCSD(T) in a triple-zeta basis, and MP2 in that and a quadruple-zeta one, in PySCF, 2 runs (15 to 17 atoms): 1,081 to 1,568 s each on 16 vCPUs (AMD EPYC)."]}